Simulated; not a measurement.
{"formula": "BaAu4Zn2", "space_group": "I4/mmm", "property": "Bader charges", "method": {"name": "r²SCAN, with Bader's analysis of the density", "program": "our DFT code", "known_error": "In our tests on over 100 crystals, our DFT code's and VASP's mean charges of an element differed by 0.01 e in the median, and by about 0.3 e at most, in perchlorates, where our DFT code's match a calculation with all the electrons."}, "notes": ["A Bader charge is not an oxidation state: in a salt it's usually smaller, and in an alloy it also counts how the atoms share the space.", "Our own script averages the atoms' charges, and gives any maximum of the density on a bond between two like atoms of a non-metal or metalloid to those atoms.", "Electrons between the atoms, as in an electride, count as an atom's unless the density has a maximum there.", "The values leave out spin–orbit coupling."], "structure": {"cell": {"a": 7.182, "c": 5.452}, "sites": [["Ba", "2a", 0, 0, 0], ["Au", "8h", 0.3038, 0.3038, 0], ["Zn", "4d", 0, 0.5, 0.25]], "relaxed_in": "r²SCAN", "starting_structure": "a guess, made by putting other elements into a known structure and scaling its cell"}, "values": {"mean_charges_e": {"Ba": 1.32, "Au": -0.56, "Zn": 0.46}, "mean_basin_volumes_Å3": {"Ba": 21.8, "Au": 22.6, "Zn": 14.2}}, "ground_state": {"method": "r²SCAN", "program": "our DFT code", "energy_above_hull_meV_per_atom": 106, "magnetic_order": "none"}, "run_times": {"this_property": ["Our DFT code, r²SCAN single point with Bader charges (7 atoms, 9×9×9 k-mesh): 20 s on 4 vCPUs (AMD EPYC)."]}}